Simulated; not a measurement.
{"property": "nucleation of a metal on a surface: a small cluster, flat against heaped", "metal": "Cu", "atoms": 2, "substrate": "bare RuAl(110)", "series": ["Cu clusters on bare RuAl(110), by the number of atoms", "Clusters of 2 atoms on bare RuAl(110), by the metal", "Clusters of 2 Cu atoms, by the substrate"], "slab": "The slab was cut from the bulk crystal, with 4 atomic layers. The lowest 2 are held at the bulk's places. Its cell has 64 atoms. In r²SCAN+rVV10 this slab is slightly lower with weak magnetic moments, which may be an artefact of the functional.", "method": "Plane-wave PAW DFT, with a dipole correction, a 3×3 k-mesh and 0.15 eV of Gaussian smearing, from which the energies are extrapolated to none. PBEsol (cutoff 420 eV) chose the structures. r²SCAN+rVV10 (450 eV) and RPBE (420 eV) relaxed those again wherever they give a value, with no wider search. All are on r²SCAN+rVV10's lattice. In the DFT code each final energy had a search for lower electronic states with collinear spins, which doesn't try every magnetic order. There is no spin–orbit, zero-point or thermal term, and no vibrations were calculated. The free atom is in each method's lowest state, which needn't be the real atom's.", "search": "The learned potentials PET-MAD-S v1.6.0 and PET-OMat-S v1.0.0 (with D3) and a third one relaxed 350 random, grown and altered starts, and any that split or came within 4.3 Å of its periodic image was dropped. PBEsol at 420 eV on a 2×2 k-mesh shifted off Γ began to relax 9 of their low structures, and went on with 5, of which 3 had the full settings. A potential also chose some of the relaxations' steps, but every structure here ends on DFT's own forces (at most 0.06 eV/Å, or 0.08 in the other relaxed methods).", "definitions": "A cluster is heaped if an atom sits on top of others, or stands over 1.2 Å above one and clearly further from the slab, so an upright one counts. Any other is called flat, and can be tilted, puckered or even three-dimensional. Either may be a saddle. One under which a bond of the slab has parted counts apart, as reacted. Reactions, alloying and defects weren't searched for. But for their difference, the energies are of the lower of flat and heaped, and a positive binding is a gain.", "known_errors": "This method missed our own marks against measurements. In r²SCAN+rVV10, dimers' binding on metals had a median error of 47% (0.09 eV; always guessing the measured median gives 34%), too strong in 6 of 14, with the right sign in 10 of 11 changes over 0.1 eV. Lone atoms' binding, nearly all on metals, had a median error of 26% (0.53 eV; always guessing the measured median gives 15%), too strong in 21 of 26, with the right sign in 48 of 62 changes over 0.1 eV. Whether the flat cluster of six is the lower gave the observed wetting in 50 of 59 pairs, and wrongly said 'wets' in 9 and 'does not wet' in 0, while guessing that metals alone are wetted gets 50. No nitride, silica or passivated face was among these. A search of twice the effort from another seed, on 25 random pairs of this sort, ended over 0.1 eV lower for 8 of 129 structures and as much higher for 1 (by at most 1.2 eV, or 11% of that one's binding against free atoms). It found 6 forms that the first hadn't, and missed 3. With a denser mesh (and a metal one layer thicker) or a wider sheet, the binding per atom of 12 clusters of four against free atoms moved by at most 0.09 eV (2%). Heaped less flat moved by at most 0.11 eV (10% of its mean size), but for one case whose new search missed the lowest heap, by 2.0 eV.", "doubts": ["Some of these results are doubtful; see the notes after them."], "energies_eV": {"heaped less flat, for the whole cluster (positive if flat is lower)": {"PBEsol": 2.04, "RPBE": 1.57}, "binding per atom, against lone adatoms": {"PBEsol": 0.14, "r²SCAN+rVV10": 0.15, "RPBE": 0.12}, "binding of the last atom, against a lone adatom": {"PBEsol": 0.28, "r²SCAN+rVV10": 0.3, "RPBE": 0.24}, "energy per atom over the bulk metal": {"PBEsol": 0.43, "r²SCAN+rVV10": 0.51, "RPBE": 0.24}, "binding per atom, against free atoms": {"PBEsol": 3.64, "r²SCAN+rVV10": 3.63, "RPBE": 2.8}}, "agreement_on_the_sign": {"heaped less flat, for the whole cluster (positive if flat is lower)": "all 2 methods agree", "binding per atom, against lone adatoms": "all 3 methods agree"}, "changes_of_form": ["In r²SCAN+rVV10 the heaped cluster became flat."], "structures_in_PBEsol": {"surface_cell_ang": [[11.91, 0.0], [-5.95, 8.42]], "flat": {"shape": "a line", "raised_atoms": 0, "distances_between_neighbours_ang": [2.67], "each_atom's_nearest_in_the_slab_ang": ["Ru 2.37, Ru 2.54, Al 2.70", "Ru 2.37, Ru 2.54, Al 2.70"], "heights_over_the_clean_slab's_highest_atom_but_H_ang": [1.89, 1.89], "largest_move_of_a_slab_atom_but_H_ang": 0.04, "bader_charge_e": -0.19, "atoms'_Hirshfeld_moments_muB": [0.0, 0.0], "moment_of_the_cell_muB": 0.0, "work_function_eV": 4.45, "binding_within_the_cluster_lifted_off_and_frozen_eV": 1.87, "binding_of_that_frozen_cluster_to_the_slab_eV": 5.41, "distance_to_its_periodic_image_ang": 9.0, "atoms_from_its_middle_ang": ["Cu 1.33 0.00 0.00", "Cu -1.33 0.00 0.00"], "nearest_slab_atoms_ang": ["Ru 0.00 0.18 -1.95", "Ru 3.01 0.16 -1.90", "Ru -3.01 0.16 -1.90", "Al 1.50 -1.95 -1.86", "Al -1.50 -1.95 -1.86", "Al 1.50 2.26 -1.86", "Al -1.50 2.26 -1.86"]}, "heaped": {"shape": "a line", "raised_atoms": 1, "distances_between_neighbours_ang": [2.22], "each_atom's_nearest_in_the_slab_ang": ["Ru 4.31", "Ru 2.42, Ru 2.42, Al 2.75, Al 2.75"], "heights_over_the_clean_slab's_highest_atom_but_H_ang": [4.05, 1.84], "largest_move_of_a_slab_atom_but_H_ang": 0.07, "bader_charge_e": -0.17, "atoms'_Hirshfeld_moments_muB": [0.0, 0.0], "moment_of_the_cell_muB": 0.0, "work_function_eV": 4.54, "binding_within_the_cluster_lifted_off_and_frozen_eV": 2.44, "binding_of_that_frozen_cluster_to_the_slab_eV": 2.8, "distance_to_its_periodic_image_ang": 10.3, "atoms_from_its_middle_ang": ["Cu 0.06 -0.09 1.11", "Cu -0.06 0.09 -1.11"], "nearest_slab_atoms_ang": ["Ru 1.49 0.09 -2.96", "Ru -1.62 0.09 -2.96", "Al -0.06 -1.99 -2.91", "Al -0.06 2.17 -2.91"]}}, "lone_adatom": {"binding_against_the_free_atom_eV": {"PBEsol": 3.5, "r²SCAN+rVV10": 3.47, "RPBE": 2.68}, "in_PBEsol": {"each_atom's_nearest_in_the_slab_ang": ["Ru 2.43, Ru 2.43, Al 2.74, Al 2.75"], "heights_over_the_clean_slab's_highest_atom_but_H_ang": [1.84], "largest_move_of_a_slab_atom_but_H_ang": 0.08, "bader_charge_e": -0.11, "atoms'_Hirshfeld_moments_muB": [0.0], "moment_of_the_cell_muB": 0.0, "work_function_eV": 4.57}}, "free_atom's_unpaired_electrons": {"PBEsol": 1.0, "r²SCAN+rVV10": 1.0, "RPBE": 1.0}, "bulk_metal_cohesive_energy_eV": {"PBEsol": 4.08, "r²SCAN+rVV10": 4.14, "RPBE": 3.04}, "clean_slab_in_PBEsol": {"work_function_eV": 4.78}, "notes_on_the_results": {"doubts": ["The program questioned the state or energy of the lone adatom in r²SCAN+rVV10 (lower_energy_magnetic_state), the flat cluster in r²SCAN+rVV10 (lower_energy_magnetic_state, unconfirmed_state), the heaped cluster in r²SCAN+rVV10 (lower_energy_magnetic_state, unconfirmed_state) and the clean slab in r²SCAN+rVV10 (lower_energy_magnetic_state).", "The clean slab is magnetic in r²SCAN+rVV10, which may be an artefact, and the energies there include whatever of that magnetism the metal quenches."]}, "run_times": ["relaxations with a learned potential, and not DFT, 5 runs (65 to 66 atoms): 1 to 10 s each on one shared H100.", "search for a cluster's structures on the learned potential PET-MAD-S v1.6.0, 2 runs (65 to 66 atoms): 86 to 153 s each on 8 vCPUs (Intel Xeon).", "search for a cluster's structures on the learned potential PET-OMat-S v1.0.0, 2 runs (65 to 66 atoms): 60 to 127 s each on 8 vCPUs (Intel Xeon).", "PBEsol points of a first look at a cluster, in the DFT code, 7 runs (65 to 66 atoms): 27 to 39 s each on 8 vCPUs (AMD EPYC, Intel Xeon).", "PBEsol points of a first look at a cluster (first steps chosen on PET-MAD-S v1.6.0, corrected to them), in the DFT code, 3 runs (65 to 66 atoms): 43 to 79 s each on 8 vCPUs (AMD EPYC).", "PBEsol points of a first look at a cluster (first steps chosen on PET-OMat-S v1.0.0, corrected to them), in the DFT code, 5 runs (65 to 66 atoms): 37 to 80 s each on 8 vCPUs (AMD EPYC, Intel Xeon).", "PBEsol points that relax a cluster, with the search for lower states (first steps chosen on PET-OMat-S v1.0.0, corrected to them), in the DFT code, 3 runs (65 to 66 atoms): 148 to 195 s each on 16 vCPUs (AMD EPYC, Intel Xeon).", "PBEsol points that relax a cluster, with the search for lower states, in the DFT code (66 atoms): 214 s on 16 vCPUs (Intel Xeon).", "r²SCAN+rVV10 points that relax a cluster, with the search for lower states (first steps chosen on PET-OMat-S v1.0.0, corrected to them), in the DFT code, 2 runs (65 to 66 atoms): 389 to 1,442 s each on 16 vCPUs (AMD EPYC).", "RPBE points that relax a cluster, with the search for lower states (first steps chosen on PET-OMat-S v1.0.0, corrected to them), in the DFT code, 2 runs (65 to 66 atoms): 184 to 254 s each on 16 vCPUs (AMD EPYC).", "PBEsol single points of a cluster lifted off its slab, with the search for lower states, in the DFT code, 2 runs (2 atoms): 12 to 14 s each on 8 vCPUs (AMD EPYC, Intel Xeon).", "r²SCAN+rVV10 points that relax a cluster, with the search for lower states, in the DFT code, 2 runs (66 atoms): 929 to 1,842 s each on 16 vCPUs (AMD EPYC, Intel Xeon).", "RPBE points that relax a cluster, with the search for lower states, in the DFT code (66 atoms): 199 s on 16 vCPUs (AMD EPYC).", "r²SCAN+rVV10 relaxation of a clean slab (64 atoms): 774 s on 16 vCPUs (AMD EPYC).", "PBEsol relaxation of a clean slab, 2 runs (64 atoms): 38 to 125 s each on 16 vCPUs (AMD EPYC).", "test of whether clusters break a slab's bonds, on the learned potential PET-MAD-S v1.6.0 (68 atoms): 46 s on 4 vCPUs (Intel Xeon).", "test of whether clusters break a slab's bonds, on the learned potential PET-OMat-S v1.0.0 (68 atoms): 38 s on 4 vCPUs (Intel Xeon).", "drawing of a cluster's random starts, 14 runs (65 to 70 atoms): 1 to 2 s each on 4 vCPUs (Intel Xeon).", "RPBE relaxation of a clean slab, 2 runs (64 atoms): 53 to 185 s each on 16 vCPUs (AMD EPYC, Intel Xeon).", "PBEsol single point of a clean slab, with the search for lower states, in the DFT code (64 atoms): 132 s on 16 vCPUs (AMD EPYC).", "PBEsol states of a free atom in the DFT code (1 atoms): 11 s on 8 vCPUs (AMD EPYC).", "PBEsol relaxation of a bulk metal in the DFT code (1 atoms): 7 s on 8 vCPUs (AMD EPYC).", "r²SCAN+rVV10 single point of a clean slab, with the search for lower states, in the DFT code (64 atoms): 672 s on 16 vCPUs (Intel Xeon).", "r²SCAN+rVV10 states of a free atom in the DFT code (1 atoms): 31 s on 8 vCPUs (AMD EPYC).", "r²SCAN+rVV10 relaxation of a bulk metal in the DFT code (1 atoms): 8 s on 8 vCPUs (AMD EPYC).", "RPBE single point of a clean slab, with the search for lower states, in the DFT code (64 atoms): 166 s on 16 vCPUs (Intel Xeon).", "RPBE states of a free atom in the DFT code (1 atoms): 11 s on 8 vCPUs (AMD EPYC).", "RPBE relaxation of a bulk metal in the DFT code (1 atoms): 6 s on 8 vCPUs (AMD EPYC)."]}